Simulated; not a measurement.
{"property": "cleavage with guests", "host": "RuAl", "host_structure": "B2", "plane": "(1 1 0)", "guest": "B between sites", "coverage": "1.99 per nm², which is 1 in 4 of the plane's own cells", "series": ["The cleavage of B2 RuAl on (1 1 0), with guests between sites, 1 in 4 cells", "The cleavage of B2 RuAl on (1 1 0), with B between sites"], "definition": "The guests lie in an ordered sheet at the cut. The work of separation is the energy to part the crystal at a cut, per unit area, and so is the sum of the two new faces' energies. The rigid one moves the two sides apart with no atom relaxed, and the traction is its slope with the opening. The relaxed work's change for each guest is the guest's energy on the new face less that in the crystal, which is the segregation energy in Rice and Wang's theory of embrittlement. A negative one weakens the crystal. The number of guests is fixed, as in a fast fracture, and every cell is neutral. The relaxed work takes them from their lowest form in the crystal to their lowest on a face, and the rigid one parts the crystal as it has relaxed around them. The rigid values are those of one cut. The cut one layer further along, or one that leaves the guests on the other half, can be weaker. Other defects of the same atoms in the crystal, such as a guest on a host atom's site, with that atom pushed out, weren't searched, and may be lower. The z axis is the plane's normal, so a slab's upper face is (1 1 0).", "method": "r²SCAN in VASP 6.6.1 (a patched build), on 56 sites that are 14.8 Å thick, in a cell of 7.30 × 7.30 Å at 71°, with about 12.5 Å of vacuum once they're apart. The learned potential PET-MAD ranked the plane's cuts, of which r²SCAN's lowest was taken, and searched the clean faces for a reconstruction in this cell. It then relaxed the guest from a grid over the faces and from just under them, and from the crystal's empty spheres near the cut, in 174 relaxations. r²SCAN relaxed the lowest forms, and every value and structure here is DFT's. In the crystal the plane's lattice and the cell's lean were held, and its height relaxed on the coarser mesh, so the traction at no opening isn't quite zero. The guest was given no moment of its own in its relaxations. In the guest's relaxations, the host's own atoms were given moments only on a face whose clean form has some. Proposed forms in which a layer peels off were left out, since in a metastable crystal they begin another phase. So were clean faces on which the search's heat or hard shakes had put an atom on another element's site, or sunk one metal below another, which takes diffusion. The slab's middle, with 8 of its atoms, was held as in the crystal. The rest was relaxed on 12 k-points, and the energy is on 32 k-points, with Methfessel–Paxton smearing of 0.2 eV and, where its faces differ, a dipole correction. A relaxation had that only if the slab has a gap and its two vacuum levels differ by over 1 eV. The closed cell has the same points in the plane, and its cut was opened by lengthening its third vector, with fewer points along that as it opens, which can move the curve's tail by up to 3% of the work. All values are from plane waves to 600 eV and the PAW datasets Ru_sv_GW, Al and B_GW. Stresses were corrected for the basis's Pulay stress. Moments, parallel on each face, were tried on any d elements among the atoms that lose bonds. A magnetic state is given if it's over 4 meV lower, so where moments are just setting in, a traction can be too high by a few per cent of the peak. PBEsol, RPBE and r²SCAN+rVV10 repeated the key energies, and the traction at r²SCAN's peak, as single points on its structures, strained to their own lattices, but for r²SCAN+rVV10, which is on r²SCAN's. The other functionals had the starting moments of r²SCAN's magnetic states, and tried no others. Bader's charges are from critic2. Neighbours are listed out to 3.15 Å, or to 1.22 times the nearest one's distance if that is more, and gaps are those on the k-mesh. There is no spin–orbit coupling, zero-point motion or temperature.", "known_errors": "Values of this sort haven't been checked against measurements. In a few tests, a finer k-mesh, a thicker slab or single points in a second code, our DFT code, moved a guest's change in the relaxed work by about 0.01 eV, or under 1% of its cell's work. A harder search of 9 random cases moved none by over 0.01 eV. Those forms are included, but a face, or a guest on a site, may have a lower one too. The changes in the rigid work and the traction depend far more on the guest's form, and on how it lies to the cut: with N in AlN, two equally low forms give the first as 0.0 and −1.0 eV. ", "doubts": ["Some of these results are doubtful; see the notes after them."], "change_in_the_relaxed_work_eV_per_guest": {"r2SCAN": -1.01, "PBEsol": -0.99, "RPBE": -0.9, "r2SCAN+rVV10": -1.02}, "agreement_on_that_change": "The methods agree on the sign. They span 0.12 eV, or 12% of their mean size.", "change_in_the_relaxed_work_percent": {"r2SCAN": -6.6, "PBEsol": -6.3, "RPBE": -6.8, "r2SCAN+rVV10": -6.0}, "change_in_the_rigid_work_eV_per_guest": {"r2SCAN": 0.85, "PBEsol": 0.95, "RPBE": 0.85, "r2SCAN+rVV10": 0.87}, "change_in_the_peak_traction_percent": {"r2SCAN": 3.8, "PBEsol": 5.4, "RPBE": 5.6, "r2SCAN+rVV10": 3.7}, "agreement_on_the_traction's_change": "The methods agree on the sign. They span 1.9 percentage points, or 41% of their mean size.", "relaxed_work_of_separation_J_per_m2": {"with_guests": {"r2SCAN": 4.55, "PBEsol": 4.75, "RPBE": 3.84, "r2SCAN+rVV10": 5.11}, "clean": {"r2SCAN": 4.87, "PBEsol": 5.06, "RPBE": 4.12, "r2SCAN+rVV10": 5.44}}, "peak_traction_GPa": {"with_guests": {"r2SCAN": 36.7, "PBEsol": 36.8, "RPBE": 31.8, "r2SCAN+rVV10": 38.0}, "clean": {"r2SCAN": 35.3, "PBEsol": 34.9, "RPBE": 30.1, "r2SCAN+rVV10": 36.6}}, "cut": {"bonds_broken_in_the_cell": "16 Ru–Al of 2.58 Å, 8 Ru–Ru of 2.98 Å, 8 Al–Al of 2.98 Å", "outermost_atoms": "4 Ru + 4 Al on both faces", "gap_between_its_atomic_planes_ang": 2.11}, "perfect_crystal_r2SCAN": {"space_group": "Pm-3m (221)", "conventional_cell_to_which_the_indices_refer": {"a_ang": 2.981}, "atoms": [{"element": "Ru", "neighbours_ang": "8 Al at 2.582, 6 Ru at 2.981", "bader_charge_e": -2.05}, {"element": "Al", "neighbours_ang": "8 Ru at 2.582, 6 Al at 2.981", "bader_charge_e": 2.05}]}, "guest_in_the_crystal_r2SCAN": {"distance_from_the_cut's_middle_ang": 0.0, "neighbours_ang": "2 Al at 1.985, 4 Ru at 2.043", "bader_charge_e": -0.95, "expansion_along_the_normal_ang": 0.14, "starts_on_the_coarser_mesh": [{"start": "one of the search's", "ended": "as the one given"}, {"start": "a shake of the best", "energy_eV": 0.0}], "structure": {"cell_ang": [[5.962, -4.216, 0.0], [5.962, 4.216, 0.0], [0.0, -2.108, 14.894]], "atoms_ang": ["Ru 0.064 2.017 1.072", "Al -1.482 -0.029 1.046", "Ru 0.045 4.168 3.275", "Al -1.482 2.017 3.238", "Ru 0.005 6.296 5.330", "Al -1.482 4.188 5.348", "Ru -0.005 8.432 7.445", "Al -1.482 6.321 7.445", "Ru 0.005 10.569 9.560", "Al -1.482 8.458 9.577", "Ru 0.045 12.697 11.614", "Al -1.482 10.598 11.673", "Ru 0.064 14.848 13.817", "Al -1.482 12.996 13.486", "Ru 3.033 2.047 1.046", "Al 1.523 -0.065 1.085", "Ru 2.987 4.155 3.187", "Al 1.500 2.054 3.214", "Ru 2.987 6.304 5.336", "Al 1.526 4.191 5.349", "Ru 2.984 8.432 7.445", "Al 1.499 6.325 7.445", "Ru 2.987 10.560 9.553", "Al 1.471 8.458 9.540", "Ru 2.987 12.710 11.703", "Al 1.498 10.595 11.676", "Ru 3.033 14.818 13.844", "Al 1.475 12.714 13.805", "Ru 5.926 2.047 1.046", "Al 4.480 -0.347 1.403", "Ru 5.973 4.155 3.187", "Al 4.480 2.051 3.217", "Ru 5.972 6.304 5.336", "Al 4.480 4.191 5.313", "Ru 5.976 8.432 7.445", "Al 4.480 6.328 7.445", "Ru 5.972 10.560 9.553", "Al 4.480 8.461 9.542", "Ru 5.973 12.710 11.703", "Al 4.480 10.632 11.651", "Ru 5.926 14.818 13.844", "Al 4.480 12.678 13.843", "Ru 8.896 2.017 1.072", "Al 7.437 -0.065 1.085", "Ru 8.914 4.168 3.275", "Al 7.460 2.054 3.214", "Ru 8.954 6.296 5.330", "Al 7.433 4.191 5.349", "Ru 8.964 8.432 7.445", "Al 7.461 6.325 7.445", "Ru 8.954 10.569 9.560", "Al 7.488 8.458 9.540", "Ru 8.914 12.697 11.614", "Al 7.461 10.595 11.676", "Ru 8.896 14.848 13.817", "Al 7.485 12.714 13.805", "B -7.444 -1.053 14.892"]}}, "guest_on_a_face_r2SCAN": {"face": "upper", "height_over_the_host's_outermost_atom_ang": 1.16, "neighbours_ang": "2 Ru at 1.930, 2 Al at 2.419", "bader_charge_e": -0.14, "moment_muB": 0.0, "work_function_eV": {"upper_face": 5.12, "lower_face": 4.79}, "moment_muB_per_cell": 1.24, "starts_on_the_coarser_mesh": [{"start": "one of the search's", "ended": "as the one given"}, {"start": "a shake of the best", "energy_eV": 0.0}], "structure": {"cell_ang": [[5.962, -4.216, 0.0], [5.962, 4.216, 0.0], [0.0, 0.0, 25.1]], "atoms_ang": ["Ru 0.002 2.108 6.254", "Al -1.490 0.000 6.295", "Ru 0.000 4.215 8.374", "Al -1.490 2.108 8.350", "Ru 0.001 6.323 10.456", "Al -1.490 4.217 10.468", "Ru 0.000 8.431 12.574", "Al -1.490 6.323 12.574", "Ru -0.008 10.539 14.673", "Al -1.490 8.427 14.692", "Ru -0.009 12.657 16.796", "Al -1.490 10.539 16.803", "Ru 0.055 14.755 18.919", "Al -1.490 12.640 18.903", "Ru 2.980 2.108 6.250", "Al 1.491 0.000 6.296", "Ru 2.982 4.216 8.374", "Al 1.491 2.108 8.350", "Ru 2.982 6.323 10.457", "Al 1.491 4.216 10.468", "Ru 2.981 8.431 12.574", "Al 1.491 6.323 12.574", "Ru 2.984 10.539 14.682", "Al 1.491 8.431 14.695", "Ru 2.990 12.637 16.796", "Al 1.454 10.539 16.740", "Ru 2.966 14.755 18.889", "Al 1.491 12.647 18.888", "Ru 5.964 2.108 6.250", "Al 4.472 0.000 6.295", "Ru 5.962 4.216 8.374", "Al 4.472 2.108 8.348", "Ru 5.962 6.323 10.457", "Al 4.472 4.215 10.468", "Ru 5.962 8.431 12.574", "Al 4.472 6.323 12.574", "Ru 5.959 10.539 14.682", "Al 4.472 8.435 14.692", "Ru 5.953 12.637 16.796", "Al 4.472 10.539 16.801", "Ru 5.978 14.755 18.889", "Al 4.472 12.654 18.903", "Ru 8.942 2.108 6.254", "Al 7.453 0.000 6.296", "Ru 8.944 4.215 8.374", "Al 7.452 2.108 8.350", "Ru 8.943 6.323 10.456", "Al 7.453 4.216 10.468", "Ru 8.943 8.431 12.574", "Al 7.453 6.323 12.574", "Ru 8.952 10.539 14.673", "Al 7.453 8.431 14.695", "Ru 8.952 12.657 16.796", "Al 7.489 10.539 16.740", "Ru 8.889 14.755 18.919", "Al 7.453 12.647 18.888", "B 4.472 2.108 20.076"]}}, "clean_slab_r2SCAN": {"work_function_eV": 4.8, "moment_muB_per_cell": 2.61, "largest_move_from_the_crystal's_sites_ang": 0.04}, "rigid_opening_with_guests_r2SCAN": {"columns": ["opening_ang", "energy_J_per_m2", "traction_GPa", "largest_moment_muB"], "rows": ["0 | 0.0 | -0.1 | –", "0.25 | 0.392 | 27.6 | –", "0.45 | 1.039 | 35.7 | –", "0.57 | 1.474 | 36.7 | –", "0.65 | 1.766 | 36.2 | –", "0.9 | 2.612 | 31.3 | 0.4", "1.4 | 3.851 | 18.6 | 0.53", "2.2 | 4.761 | 6.11 | 0.57", "apart | 5.146 | – | 0.6"]}, "rigid_opening_clean_r2SCAN": {"columns": ["opening_ang", "energy_J_per_m2", "traction_GPa", "largest_moment_muB"], "rows": ["0 | 0.0 | 0.04 | –", "0.25 | 0.389 | 27.1 | –", "0.45 | 1.019 | 34.6 | –", "0.53 | 1.299 | 35.3 | –", "0.65 | 1.712 | 34.2 | 0.27", "0.9 | 2.511 | 29.4 | 0.34", "1.4 | 3.653 | 16.9 | 0.35", "2.2 | 4.492 | 5.88 | 0.33", "apart | 4.876 | – | 0.32"]}, "notes_on_the_results": {"doubts": ["From either of two starts, a single point for PBEsol's value kept under half the moments of the state that it repeats, so it may be another magnetic state's.", "From either of two starts, a single point for RPBE's value kept under half the moments of the state that it repeats, so it may be another magnetic state's.", "r²SCAN gave the host's atoms at the faces moments of up to 0.6 μB, though the crystal isn't a magnet. It tends to overstate metals' magnetism."]}, "run_times": ["r²SCAN relaxation of the crystal, in VASP (2 atoms): 242 s on 16 vCPUs (AMD EPYC).", "a search of cuts and their faces on the learned potential PET-MAD (14 atoms): 96 s on 16 vCPUs (AMD EPYC).", "r²SCAN relaxation of a slab, in VASP, 2 runs (14 atoms): 678 to 755 s each on 16 vCPUs (AMD EPYC, Intel Xeon).", "r²SCAN relaxation of a slab, from a shake, in VASP (14 atoms): 1,520 s on 16 vCPUs (AMD EPYC).", "a search of faces in a wider cell on the learned potential PET-MAD (56 atoms): 302 s on 16 vCPUs (AMD EPYC).", "r²SCAN relaxation of a slab, in VASP, 3 runs (56 to 57 atoms): 3,877 to 9,355 s each on 32 vCPUs (AMD EPYC, Intel Xeon).", "r²SCAN relaxation of a slab, from a shake, in VASP, 2 runs (56 to 57 atoms): 9,425 to 13,866 s each on 32 vCPUs (AMD EPYC, Intel Xeon).", "a search of a guest's sites on the learned potential PET-MAD (56 atoms): 144 s on 16 vCPUs (AMD EPYC).", "r²SCAN single point of the closed cell, in VASP, 3 runs (56 to 57 atoms): 1,090 to 2,026 s each on 32 vCPUs (AMD EPYC).", "r²SCAN single point of a slab, in VASP, 6 runs (56 to 57 atoms): 4,129 to 18,533 s each on 32 vCPUs (AMD EPYC, Intel Xeon).", "r²SCAN single point of a partly opened cut, in VASP, 14 runs (56 to 57 atoms): 1,698 to 11,116 s each on 32 vCPUs (AMD EPYC, Intel Xeon).", "PBEsol relaxation of the crystal, in VASP (2 atoms): 28 s on 16 vCPUs (AMD EPYC).", "PBEsol single point of the closed cell, in VASP, 2 runs (56 to 57 atoms): 920 to 1,260 s each on 32 vCPUs (AMD EPYC, Intel Xeon).", "PBEsol single point of a slab, in VASP, 8 runs (56 to 57 atoms): 2,849 to 7,417 s each on 32 vCPUs (AMD EPYC, Intel Xeon).", "PBEsol single point of a partly opened cut, in VASP, 2 runs (56 to 57 atoms): 1,486 to 1,683 s each on 32 vCPUs (AMD EPYC, Intel Xeon).", "RPBE relaxation of the crystal, in VASP (2 atoms): 31 s on 16 vCPUs (AMD EPYC).", "RPBE single point of the closed cell, in VASP, 2 runs (56 to 57 atoms): 760 to 1,307 s each on 32 vCPUs (AMD EPYC, Intel Xeon).", "RPBE single point of a slab, in VASP, 8 runs (56 to 57 atoms): 4,161 to 9,337 s each on 32 vCPUs (AMD EPYC, Intel Xeon).", "RPBE single point of a partly opened cut, in VASP, 2 runs (56 to 57 atoms): 1,496 to 1,878 s each on 32 vCPUs (AMD EPYC).", "r²SCAN+rVV10 single point of the closed cell, in VASP, 2 runs (56 to 57 atoms): 1,974 to 2,576 s each on 32 vCPUs (Intel Xeon).", "r²SCAN+rVV10 single point of a slab, in VASP, 6 runs (56 to 57 atoms): 3,779 to 12,700 s each on 32 vCPUs (AMD EPYC, Intel Xeon).", "r²SCAN+rVV10 single point of a partly opened cut, in VASP, 2 runs (56 to 57 atoms): 1,692 to 2,677 s each on 32 vCPUs (AMD EPYC, Intel Xeon).", "a search of a guest's sites under the faces on the learned potential PET-MAD (56 atoms): 39 s on 16 vCPUs (AMD EPYC).", "a search of a guest's sites in the crystal on the learned potential PET-MAD (56 atoms): 201 s on 16 vCPUs (AMD EPYC).", "r²SCAN relaxation of the crystal with its guest, in VASP (57 atoms): 3,040 s on 32 vCPUs (Intel Xeon).", "r²SCAN relaxation of the crystal with its guest, from a shake, in VASP (57 atoms): 4,791 s on 32 vCPUs (AMD EPYC)."]}